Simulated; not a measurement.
{"property": "how strain changes a point defect's energies", "host": "β-Ga2O3", "formula": "Ga2O3", "defect": "N on a site of O paired with an interstitial H", "symbol": "N_O–H_i", "method": "Plane-wave PAW DFT, in a supercell of 170 sites with one k-point away from Γ, Gaussian smearing of 0.01 eV and no symmetry, at 0 K and without vibrations, dispersion or spin–orbit coupling. Each charge starts from its own lowest site, structure and spin, which a search of many sites, rebonded shapes and random moves had found in r²SCAN and HSE06, without strain and with an older build. HSE06 relaxed the atoms to 0.005 eV/Å without strain, and to 0.01 at each strain of the series. DD-r²SCAN and r²SCAN each moved the atoms again, without strain. Each method has its own lattice and elastic constants, and its cutoff's middle is 510 eV in HSE06, 570 eV in DD-r²SCAN and 570 eV in r²SCAN. DD-r²SCAN is a dielectric-dependent global hybrid on r²SCAN, whose 26.5% of exact exchange is the inverse of r²SCAN's optical permittivity. G₀W₀ gives only the slope of the host's gap, on r²SCAN's orbitals and lattice and among 4×2×2 k-points, and warned that its gap or screening isn't converged. Each relaxed cell was searched for lower electronic states, with an open shell's net spin held. A strained one starts from the unstrained structure and magnetic order, so another form may come lower under strain. Dipoles come from the stress less the perfect supercell's, averaged over the defect's own symmetry. Charged formation energies have Kumagai and Oba's correction, with r²SCAN's static permittivity and its slope in the strain. Their dipoles take the band edge's own slope, in place of the program's estimated offset.", "known_error": "Against measurements, and as a share of their mean size, HSE06 missed the volumes of 12 dopants in Si, Ge, GaAs and diamond by 20% on average, the pressure shifts of 16 levels in Si, Ge, GaAs and InP by 19%, and the traceless dipoles of 6 defects in Si and diamond by 26%, with every clear sign right. Most of those levels' shifts are largely the band's own. No other host was checked, and so no oxide or nitride.", "definitions": "Strain and stress are positive in tension. The conventional cell's a lies along x and its b in the plane of x and y, and tensors are listed as xx, yy, zz, yz, xz and xy. The elastic dipole is minus the formation energy's slope in the strain, with the atoms' chemical potentials fixed. The relaxation volume is that energy's slope in the pressure, where 1 Å³ is 6.24 meV/GPa. It's the crystal's change of volume at a fixed number of sites. An atom's listed neighbours are only its nearest, and may leave out bonds that are over about a tenth longer. A charged defect's values depend on where its electrons go, and have the Fermi level tied to the valence band's top unless they name the conduction band. Where a strain splits either edge, dipoles and slopes take its mean, while the series takes the highest valence state and the lowest conduction one. Under biaxial strain the crystal is a film on the named plane with a free face, and under uniaxial stress a bar along the named direction with free sides, both by linear elasticity. The values hold only for the printed form and its copies under the host's symmetry. Any form on an unlike site or along an unlike bond wasn't strained, though it can lie close in energy and have slopes of the other sign.", "notes": ["At the charge +3: In the search this pair lay above its separated parts at every Fermi level, so it isn't bound, and would last only while they can't move.", "At the charge +2: In the search this pair lay above its separated parts at every Fermi level, so it isn't bound, and would last only while they can't move.", "By the search it can also take the charge +5, at which it wasn't strained.", "All the methods share a supercell and k-point that needn't have the host's symmetry. Where an unpaired electron has nearly equal orbitals to choose from, that can pick one or turn the dipole."], "host_crystal": {"space_group": "C2/m", "a_b_c_Å": {"HSE06": [12.279, 3.042, 5.808], "DD-r²SCAN": [12.163, 3.017, 5.77], "r²SCAN": [12.256, 3.04, 5.809]}, "β_in_HSE06_degrees": 103.8, "volume_per_atom_Å3": {"HSE06": 10.53, "DD-r²SCAN": 10.28, "r²SCAN": 10.51}, "bulk_modulus_GPa": {"HSE06": 181, "DD-r²SCAN": 197, "r²SCAN": 181}, "elastic_constants_in_HSE06_GPa": {"C11": 246, "C12": 127, "C13": 135, "C15": -19, "C22": 357, "C23": 81, "C25": 14, "C33": 358, "C35": 8, "C44": 52, "C46": 18, "C55": 76, "C66": 99}, "band_gap_eV": {"HSE06": 4.19, "DD-r²SCAN": 5.74, "r²SCAN": 3.02}, "gap_under_pressure_meV_per_GPa": {"HSE06": 46.3, "DD-r²SCAN": 44.7, "r²SCAN": 45.0, "G₀W₀": 53.8}, "dipole_to_add_per_unit_charge_for_the_conduction_band_in_HSE06_eV": [8.4, 7.8, 9.0, 0.0, -0.6, 0.0]}, "states": [{"charge": 3, "net_spin_μB": 1, "structure_in_HSE06": {"point_group_within_0.04_Å": "1", "in_words": "One H lies between the sites, with 1 O at 0.98 Å. One N lies between the sites, with 1 O at 1.34 Å and 2 Ga at 1.96 to 2.07 Å. One O lies between the sites, with 1 N at 1.34 Å and 1 Ga at 1.97 Å. A site of O, which in the perfect crystal has 3 neighbours at a mean 1.91 Å, is empty, with 2 Ga at 1.99 to 2.04 Å and 1 Ga at 2.21 Å from its middle. A site of O, which in the perfect crystal has 3 neighbours at a mean 1.91 Å, is empty, with 3 Ga at 2.13 to 2.20 Å from its middle. The host's other largest moves are O by 0.31 Å and Ga by 0.31 Å. The largest moments, in μB, are 0.60 on N and 0.26 on O.", "nearest_atoms_Å": ["H -0.13 2.23 0.11", "N -0.61 -0.71 0.19", "O 0.63 -0.33 -0.14", "O -1.02 1.92 0.36", "Ga -1.58 -1.31 -1.40", "Ga 1.81 0.12 1.38", "Ga -1.45 0.18 1.85", "Ga 1.66 -1.52 -2.00", "Ga 1.71 1.83 -2.08", "Ga -1.50 -3.05 1.91"]}, "Bader_charges_and_volumes_in_HSE06": "H +0.61 e and 1.5 Å³; N -0.50 e and 11.4 Å³; O -0.80 e and 11.6 Å³; the perfect host's Ga +2.01 e and 7.7 Å³; the perfect host's O -1.34 e and 12.4 Å³", "elastic_dipole_eV": {"HSE06": [1.4, 14.5, 14.5, -0.9, 5.1, -4.1], "DD-r²SCAN": [1.5, 15.2, 14.0, -0.6, 5.8, -4.1], "r²SCAN": [0.8, 13.7, 13.4, -0.5, 4.9, -3.9]}, "relaxation_volume_Å3": {"HSE06": 7.9, "DD-r²SCAN": 7.3, "r²SCAN": 7.1}, "relaxation_volume_with_the_Fermi_level_at_the_conduction_band_Å3": {"HSE06": 30.1, "DD-r²SCAN": 28.8, "r²SCAN": 28.8}, "slopes_of_the_formation_energy": {"meV_per_%_of_biaxial_strain": {"(0 0 1)": {"HSE06": -78, "DD-r²SCAN": -88, "r²SCAN": -68}}, "meV_per_%_of_strain_under_uniaxial_stress": {"[1 0 0]": {"HSE06": 58, "DD-r²SCAN": 54, "r²SCAN": 58}}}}, {"charge": 2, "net_spin_μB": 0, "structure_in_HSE06": {"point_group_within_0.1_Å": "m", "in_words": "One H lies between the sites, with 1 O at 0.97 Å. One N has 1 O at 1.51 Å and 3 Ga at 1.95 to 2.05 Å, and lies 0.61 Å from a site of O, which in the perfect crystal has 3 neighbours at a mean 1.87 Å. The host's other largest moves are O by 0.69 Å.", "nearest_atoms_Å": ["H -1.42 0.01 -0.84", "N 1.43 -0.01 0.85", "O -2.37 -0.01 -0.71", "O 1.10 -0.01 2.32", "Ga 0.54 1.54 0.05", "Ga 0.54 -1.56 0.04", "Ga 3.47 -0.01 0.61"]}, "Bader_charges_and_volumes_in_HSE06": "H +0.60 e and 1.7 Å³; N -0.91 e and 10.8 Å³", "elastic_dipole_eV": {"HSE06": [11.9, 9.0, -4.6, 0.0, 2.7, 0.0], "DD-r²SCAN": [13.0, 9.5, -4.8, 0.0, 3.2, 0.0], "r²SCAN": [11.5, 8.8, -4.2, 0.0, 2.7, 0.0]}, "relaxation_volume_Å3": {"HSE06": 5.8, "DD-r²SCAN": 5.9, "r²SCAN": 5.8}, "relaxation_volume_with_the_Fermi_level_at_the_conduction_band_Å3": {"HSE06": 20.7, "DD-r²SCAN": 20.2, "r²SCAN": 20.3}, "slopes_of_the_formation_energy": {"meV_per_%_of_biaxial_strain": {"(0 0 1)": {"HSE06": -240, "DD-r²SCAN": -260, "r²SCAN": -234}}, "meV_per_%_of_strain_under_uniaxial_stress": {"[1 0 0]": {"HSE06": -116, "DD-r²SCAN": -129, "r²SCAN": -113}}}}, {"charge": 0, "net_spin_μB": 0, "structure_in_HSE06": {"point_group_within_0.1_Å": "m", "in_words": "One N has 1 H at 1.02 Å and 3 Ga at 1.88 to 1.96 Å, and lies on a site of O, which in the perfect crystal has 3 neighbours at a mean 1.87 Å. One H lies between the sites, with 1 N at 1.02 Å.", "nearest_atoms_Å": ["N 0.10 0.00 -0.50", "H -0.10 0.00 0.50", "Ga -0.89 1.54 -0.95", "Ga -0.89 -1.54 -0.95", "Ga 2.06 0.00 -0.37"]}, "Bader_charges_and_volumes_in_HSE06": "N -1.55 e and 12.5 Å³; H +0.43 e and 1.7 Å³", "elastic_dipole_eV": {"HSE06": [2.2, 4.1, 5.0, 0.0, 0.4, 0.0], "DD-r²SCAN": [2.3, 4.3, 5.4, 0.0, 0.4, 0.0], "r²SCAN": [2.2, 4.1, 5.1, 0.0, 0.4, 0.0]}, "relaxation_volume_Å3": {"HSE06": 3.1, "DD-r²SCAN": 3.0, "r²SCAN": 3.1}, "slopes_of_the_formation_energy": {"meV_per_%_of_biaxial_strain": {"(0 0 1)": {"HSE06": -32, "DD-r²SCAN": -32, "r²SCAN": -31}}, "meV_per_%_of_strain_under_uniaxial_stress": {"[1 0 0]": {"HSE06": 5, "DD-r²SCAN": 6, "r²SCAN": 5}}}}], "levels": [{"transition": "(+3/+2)", "notes": ["These charges' lowest forms are different centres, on unlike sites. So this level and its shifts hold only if the defect can move from one to the other.", "In r²SCAN it lies outside the gap."], "above_the_valence_band_eV": {"HSE06": 0.88, "DD-r²SCAN": 1.54, "r²SCAN": -0.04}, "growth_of_its_distance_from_the_valence_band_meV_per_GPa": {"HSE06": -13, "DD-r²SCAN": -9, "r²SCAN": -8}, "growth_of_its_distance_from_the_conduction_band_meV_per_GPa": {"HSE06": 59, "DD-r²SCAN": 53, "r²SCAN": 53}}, {"transition": "(+2/0)", "above_the_valence_band_eV": {"HSE06": 1.18, "DD-r²SCAN": 1.77, "r²SCAN": 0.25}, "growth_of_its_distance_from_the_valence_band_meV_per_GPa": {"HSE06": -9, "DD-r²SCAN": -9, "r²SCAN": -9}, "growth_of_its_distance_from_the_conduction_band_meV_per_GPa": {"HSE06": 55, "DD-r²SCAN": 54, "r²SCAN": 54}}], "agreement_of_the_methods": "Each of the defect's volumes and slopes has 3 methods. Of the 14 that aren't close to zero, they agree on every sign, and their range is a median 7% of the largest size. They agree on the order of the charges' volumes.", "series_in_HSE06": {"hydrostatic_pressure": {"volume_change_%": [-1.5, 0.0, 1.5], "pressure_GPa": [2.8, 0.0, -2.63], "band_gap_eV": [4.316, 4.19, 4.065], "charge_+3": {"change_in_formation_energy_meV": [135, 0, -142], "the_same_at_the_conduction_band_meV": [513, 0, -517], "mean_distance_from_H_to_its_1_nearest_O_Å": [0.984, 0.981, 0.979], "mean_distance_from_N_to_its_1_nearest_O_Å": [1.337, 1.336, 1.335]}, "charge_+2": {"change_in_formation_energy_meV": [100, 0, -98], "the_same_at_the_conduction_band_meV": [351, 0, -348], "mean_distance_from_H_to_its_1_nearest_O_Å": [0.967, 0.967, 0.966], "mean_distance_from_N_to_its_1_nearest_O_Å": [1.508, 1.51, 1.512]}, "charge_0": {"change_in_formation_energy_meV": [53, 0, -52], "mean_distance_from_N_to_its_1_nearest_H_Å": [1.024, 1.025, 1.025], "mean_distance_from_H_to_its_1_nearest_N_Å": [1.024, 1.025, 1.025]}, "(+3/+2)_between_different_centres_above_the_valence_band_eV": [0.848, 0.884, 0.928], "(+2/0)_above_the_valence_band_eV": [1.159, 1.182, 1.205]}, "biaxial_strain_on_(0 0 1)": {"strain_%": [-2.0, -1.0, 0.0, 1.0, 2.0], "stress_GPa": [-7.17, -3.62, 0.0, 3.62, 7.17], "volume_change_per_unit_strain": 1.39, "band_gap_eV": [4.386, 4.293, 4.19, 4.038, 3.861], "rise_of_the_valence_top_beyond_its_mean_slope_meV": [-2, -1, 0, 41, 98], "charge_+3": {"change_in_formation_energy_meV": [164, 78, 0, 46, 141], "the_same_at_the_conduction_band_meV": [752, 387, 0, -410, -847], "mean_distance_from_H_to_its_1_nearest_O_Å": [0.984, 0.983, 0.981, 0.979, 0.978], "mean_distance_from_N_to_its_1_nearest_O_Å": [1.338, 1.337, 1.336, 1.335, 1.334]}, "charge_+2": {"change_in_formation_energy_meV": [499, 242, 0, -153, -269], "the_same_at_the_conduction_band_meV": [891, 448, 0, -457, -928], "mean_distance_from_H_to_its_1_nearest_O_Å": [0.967, 0.967, 0.967, 0.966, 0.966], "mean_distance_from_N_to_its_1_nearest_O_Å": [1.509, 1.51, 1.51, 1.511, 1.511]}, "charge_0": {"change_in_formation_energy_meV": [65, 32, 0, -32, -66], "mean_distance_from_N_to_its_1_nearest_H_Å": [1.023, 1.024, 1.025, 1.026, 1.026], "mean_distance_from_H_to_its_1_nearest_N_Å": [1.023, 1.024, 1.025, 1.026, 1.026]}, "(+3/+2)_between_different_centres_above_the_valence_band_eV": [1.219, 1.048, 0.884, 0.685, 0.474], "(+2/0)_above_the_valence_band_eV": [0.965, 1.077, 1.182, 1.243, 1.284], "notes": ["At -2%, the two levels of the charge +2 are in reverse order, so these forms give it no stable range there, though another of its centres might."]}, "uniaxial_stress_along_[1 0 0]": {"strain_%": [-1.0, 0.0, 1.0], "stress_GPa": [-1.6, 0.0, 1.59], "volume_change_per_unit_strain": 0.39, "band_gap_eV": [4.221, 4.19, 4.157], "charge_+3": {"change_in_formation_energy_meV": [-62, 0, 69], "the_same_at_the_conduction_band_meV": [31, 0, -30], "mean_distance_from_H_to_its_1_nearest_O_Å": [0.981, 0.981, 0.981], "mean_distance_from_N_to_its_1_nearest_O_Å": [1.336, 1.336, 1.335]}, "charge_+2": {"change_in_formation_energy_meV": [116, 0, -107], "the_same_at_the_conduction_band_meV": [177, 0, -174], "mean_distance_from_H_to_its_1_nearest_O_Å": [0.966, 0.967, 0.967], "mean_distance_from_N_to_its_1_nearest_O_Å": [1.511, 1.51, 1.51]}, "charge_0": {"change_in_formation_energy_meV": [-5, 0, 6], "mean_distance_from_N_to_its_1_nearest_H_Å": [1.024, 1.025, 1.025], "mean_distance_from_H_to_its_1_nearest_N_Å": [1.024, 1.025, 1.025]}, "(+3/+2)_between_different_centres_above_the_valence_band_eV": [1.061, 0.884, 0.707], "(+2/0)_above_the_valence_band_eV": [1.122, 1.182, 1.239]}}, "run_times": ["HSE06 relaxation and search for lower states of the perfect supercell, in the DFT code (170 atoms): 29 s on one H200.", "HSE06 relaxation and search for lower states, in the DFT code (171 atoms): 41 s on one H100.", "HSE06 relaxations and searches for lower states under strain of the perfect supercell, in the DFT code, 2 runs (170 atoms): 53 to 57 s each on one H200.", "HSE06 relaxations and searches for lower states under strain of the perfect supercell, in the DFT code (170 atoms): 91 s on one H100.", "HSE06 relaxations and searches for lower states under strain, in the DFT code, 3 runs (171 atoms): 204 to 215 s each on one H200.", "HSE06 relaxation and search for lower states, in the DFT code, 2 runs (171 atoms): 31 s each on one H200.", "DD-r²SCAN relaxation and search for lower states of the perfect supercell, in the DFT code (170 atoms): 42 s on one H200.", "DD-r²SCAN relaxation and search for lower states, in the DFT code, 3 runs (171 atoms): 41 to 46 s each on one H200.", "r²SCAN relaxation and search for lower states of the perfect supercell, in the DFT code (170 atoms): 139 s on 8 vCPUs (AMD EPYC).", "r²SCAN relaxation and search for lower states, in the DFT code, 3 runs (171 atoms): 211 to 399 s each on 8 vCPUs (AMD EPYC, Intel Xeon)."]}